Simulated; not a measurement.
{"formula": "FrAsTeO6", "space_group": "P312", "property": "orbital make-up of the electronic states", "method": {"name": "r²SCAN, with Löwdin's projections of the states", "program": "our DFT code", "known_error": "In our tests on 61 crystals, our DFT code and VASP agreed within 0.05 eV on a centre and 1 point on a share nine times in ten, but another choice of orbitals often changes a share by 10 to 60% of itself, and typically moves a centre by 0.1 eV, or by 0.3 for an early metal's d and 0.7 for a metal's p."}, "notes": ["Our DFT code projects the states on free atoms' orbitals, made orthogonal by Löwdin's method, and our own script averages over energy, so counts and shares are approximate.", "A shell's centre is the mean energy of the middle 80% of its filled states, over all its element's atoms, and its marks are the means around their 10% and 90% points. Its count includes its share of the bonds, so a formally empty shell has one too.", "What a shell has below the lowest energy that is counted, as in the 2s bands of N, O and F, is left out, so its count can be short.", "Energies are from the valence-band top, and states are counted down to −12 eV, or −17 for As 4s and Te 5s. A shell may have gaps between its marks, so its centre is a mean and needn't be a level. Weight in a distant band can pull a mark far out, and the centre too.", "The shares of the highest filled and the lowest empty state are means over any states that are degenerate with them. Those within 0.3 eV can differ, since a flatter band nearby can outweigh that state.", "The rest of the states lies in shells that aren't named, such as most elements' outer s, or in no orbital, as between the atoms. Most metals' empty p shells aren't projected on, so their neighbours' counts and shares take in part of that weight.", "These states are calculated without spin–orbit coupling, which would split Te 5p.", "The remaining notes are on the crystal's structure and ground state.", "Nearly all the compounds of Fr from which the hull is built are copies of like elements' compounds, so a missing competing phase is likelier than usual.", "The gap in r²SCAN is typically 20 to 30% too narrow, by our tests."], "structure": {"cell": {"a": 5.03, "c": 7.059}, "sites": [["Fr", "1a", 0, 0, 0], ["As", "1d", "1/3", "2/3", 0.5], ["Te", "1f", "2/3", "1/3", 0.5], ["O", "6l", 0.0131, 0.3903, 0.6512]], "relaxed_in": "r²SCAN", "starting_structure": "a guess, made by putting other elements into another crystal's structure, with its cell estimated from like compounds, by learned potentials and a fit to DFT's volumes"}, "values": {"filled_shells": {"As 4s": {"electrons_per_atom": 0.7, "centre_eV": -9.1, "lower_mark_eV": -11.0, "upper_mark_eV": -7.1}, "As 4p": {"electrons_per_atom": 1.2, "centre_eV": -4.83, "lower_mark_eV": -6.4, "upper_mark_eV": -3.2}, "Te 5s": {"electrons_per_atom": 0.8, "centre_eV": -9.29, "lower_mark_eV": -11.0, "upper_mark_eV": -7.1}, "Te 5p": {"electrons_per_atom": 1.3, "centre_eV": -4.83, "lower_mark_eV": -6.4, "upper_mark_eV": -2.8}, "O 2p": {"electrons_per_atom": 5.0, "centre_eV": -2.0, "lower_mark_eV": -5.9, "upper_mark_eV": -0.3}}, "shares_within_0.3_eV_of_the_valence_band_top_percent": {"O 2p": 97, "the rest": 3}, "shares_within_0.3_eV_of_the_conduction_band_bottom_percent": {"O 2p": 36, "Te 5s": 20, "As 4s": 10, "the rest": 33}, "shares_of_the_highest_filled_state_percent": {"O 2p": 92, "the rest": 8}, "shares_of_the_lowest_empty_state_percent": {"O 2p": 32, "Te 5s": 19, "As 4s": 10, "the rest": 39}}, "ground_state": {"method": "r²SCAN", "program": "our DFT code", "energy_above_hull_meV_per_atom": 0, "magnetic_order": "none"}, "run_times": {"this_property": ["Our DFT code, r²SCAN single point with density of states (9 atoms, 144 k-points, 1,352-point k-mesh for the density of states): 20 s on 16 vCPUs (Intel Xeon)."]}}